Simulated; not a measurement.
{"formula": "Sr5Ga2As", "space_group": "I4/mcm", "property": "orbital make-up of the electronic states", "method": {"name": "r²SCAN, with Löwdin's projections of the states", "program": "our DFT code", "known_error": "In our tests on 61 crystals, our DFT code and VASP agreed within 0.05 eV on a centre and 1 point on a share nine times in ten, but another choice of orbitals often changes a share by 10 to 60% of itself, and typically moves a centre by 0.1 eV, or by 0.3 for an early metal's d and 0.7 for a metal's p."}, "notes": ["Our DFT code projects the states on free atoms' orbitals, made orthogonal by Löwdin's method, and our own script averages over energy, so counts and shares are approximate.", "A shell's centre is the mean energy of the middle 80% of its filled states, over all its element's atoms, and its marks are the means around their 10% and 90% points. Its count includes its share of the bonds, so a formally empty shell has one too.", "Energies are from the Fermi level, and states are counted down to −17 eV. A shell may have gaps between its marks, so its centre is a mean and needn't be a level. Weight in a distant band can pull a mark far out, and the centre too.", "Densities of states are of both spins, and are converged to about 5%, except beside narrow peaks and in dips. Those at the Fermi level are averaged over about 0.1 eV, so beside a steep edge they take in its tail.", "The rest of the states lies in shells that aren't named, such as most elements' outer s, or in no orbital, as between the atoms. Most metals' empty p shells aren't projected on, so their neighbours' counts and shares take in part of that weight.", "The empty d shell of Sr is projected on for the shares, and not for the counts.", "The d shell of Sr is wide enough to take in part of the neighbours' states, so its weight at the Fermi level can be too high."], "caution": "The crystal's structure or ground state is in some doubt; see the notes after the results.", "structure": {"cell": {"a": 8.319, "c": 15.328}, "sites": [["Sr", "4c", 0, 0, 0], ["Sr", "16l", 0.1763, 0.6763, 0.1449], ["Ga", "8h", 0.3925, 0.8925, 0], ["As", "4a", 0, 0, 0.25]], "relaxed_in": "r²SCAN", "starting_structure": "a guess, made by putting other elements into a known structure and scaling its cell"}, "values": {"filled_shells": {"Ga 4s": {"electrons_per_atom": 1.5, "centre_eV": -5.82, "lower_mark_eV": -7.1, "upper_mark_eV": -3.4}, "Ga 4p": {"electrons_per_atom": 3.2, "centre_eV": -1.19, "lower_mark_eV": -3.7, "upper_mark_eV": -0.3}, "As 4s": {"electrons_per_atom": 1.8, "centre_eV": -10.28, "lower_mark_eV": -10.4, "upper_mark_eV": -9.8}, "As 4p": {"electrons_per_atom": 4.9, "centre_eV": -2.3, "lower_mark_eV": -2.9, "upper_mark_eV": -1.2}}, "states_at_the_fermi_level_per_eV_per_atom": 0.42, "mean_states_per_eV_per_atom_in_ranges_from_the_fermi_level": {"−1.5 to 0 eV": 0.61, "−0.3 to 0 eV": 0.4, "0 to 0.3 eV": 0.55, "0 to 1.5 eV": 0.64}, "shares_at_the_fermi_level_percent": {"Sr 4d": 53, "Ga 4p": 36, "As 4p": 1, "Ga 4s": 1, "the rest": 9}, "states_at_the_fermi_level_per_eV_per_atom_of_its_element": {"Sr 4d": 0.35, "Ga 4s": 0.011, "Ga 4p": 0.59, "As 4s": 0.003, "As 4p": 0.046}}, "ground_state": {"method": "r²SCAN", "program": "our DFT code", "energy_above_hull_meV_per_atom": 53, "magnetic_order": "ferromagnetic", "kind_of_order_is_decided_in_this_method": false}, "notes_on_the_results": {"notes": ["Within 1.5 eV of the Fermi level the density of states, per eV and atom and averaged over about 0.1 eV, is highest (1.44) at the upper end of that range. Within 1.5 eV of the Fermi level it is lowest (0.31) at +0.55 eV.", "The remaining notes are on the crystal's structure and ground state.", "The magnetic order is undecided, since the lowest states are too close to rank with confidence. DFT often gives a metal weak moments that the real one lacks, so this one's may not be real."]}, "run_times": {"this_property": ["Our DFT code, r²SCAN single point with density of states, 2 runs (16 atoms, 5×5×5 k-mesh, 9×9×9 k-mesh for the density of states, spin-polarised): 2.3 to 2.5 min each on 16 vCPUs (Intel Xeon).", "Of these, the runs added for the analysis of the shells (methods run: r²SCAN) used 36 vCPU-minutes.", "Of these, the runs added for the analysis of the Fermi level (methods run: r²SCAN) used 40 vCPU-minutes.", "A calculation may also rest on runs that weren't added for it."]}}